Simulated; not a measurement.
{"material": "Fm-3m Cs₂PtCl₆(111) on P-3m1 PtS₂(0001)", "family": "junctions of semiconductors and insulators", "design": {"substrate": "PtS2", "film": "Cs2PtCl6", "fit": 1}, "method": "One abrupt interface between two stoichiometric slabs in vacuum, at 0 K, with the film strained to the substrate. Indices are on the axes of each space group's standard setting. Each crystal was relaxed beforehand in r²SCAN+rVV10 in VASP. The learned potential PET-MAD ranked its faces and endings, and with D3 chose the arrangement, and but for magnetic metals and some other magnets set the film's thinning and inner displacements and each slab's far face, which DFT holds as they are. r²SCAN+rVV10 in our DFT code (PAW, 480 eV, dipole correction) relaxed up to 6 Å on each side of the interface, and the same atoms of each slab alone, for up to three pairs of endings. The values are those of the pair with the highest work of separation less the cost of its two cuts, which is the potential's less what the bare slabs gain in DFT. Band edges are those of the unstrained bulk crystals in HSE06, plus any spin–orbit shift from r²SCAN in VASP, lined up by the atoms' potentials in each slab's middle, and followed to the interface along any field there.", "check_against_measurements": {"summary": "The valence offsets were compared with published measurements on 103 pairs, whatever face was measured, and the conduction offsets on 40, many of them derived from measured gaps. They were 0.91 and 0.93 eV off (root mean square). Half of the valence offsets were within 0.38 eV, but 19 missed by over 1 eV, and the worst by 3.9 eV. Sorted afterwards, those with a face that is said to be made neutral by a partly filled plane, or with a warning of a field, did no better than predicting no change, and those with a gap of over 6 eV were about 1.2 eV off. The work and the dipole are unchecked. About a fifth of the library was added after this comparison: most of its magnets, ordered alloys and semimetals, every crystal of over 24 atoms, and those with Pr, Nd or a noble gas.", "properties": {"valence offset": {"bar": "missed, with a mean error in a change of 0.92 eV, against a bar of 0.35 and 1.76 for predicting no change", "least_change_taken_as_resolved": "0.95 eV"}, "conduction offset": {"bar": "missed, with a mean error in a change of 0.70 eV, against a bar of 0.35 and 1.42 for predicting no change", "least_change_taken_as_resolved": "0.95 eV"}}}, "known_limit": "Our DFT code often warns that a k-mesh, which is shifted off Γ, lacks the crystal's symmetry. For 107 bulk crystals with that warning, the HSE06 gaps were within 0.1 eV of VASP's. Its effect on the slabs is untested.", "warnings": ["Nothing tests how far the two crystals would react in time, or whether this interface could be grown. Other faces, endings or oxygen contents can give very different values."], "substrate": {"formula": "PtS2", "space_group": "P-3m1", "lattice_lengths_A": [3.556, 3.556, 5.094], "face": "(0001)", "cells_in_the_ending": 1, "outer_planes_before_relaxing": "S, Pt at 1.2 Å, S at 2.5 Å", "on_the_relaxed_bare_face": "each element's outermost atom lies at a depth of 0.0 Å for S and 1.2 Å for Pt", "hse06_gap_eV": 1.2, "r2scan_rvv10_gap_without_spin_orbit_coupling_eV": 0.73, "spin_orbit_coupling_included": true, "bare_ionisation_energy_eV": 5.98, "bare_electron_affinity_eV": 4.78}, "film": {"formula": "Cs2PtCl6", "space_group": "Fm-3m", "lattice_lengths_A": [10.153, 10.153, 10.153], "face": "(111)", "cells_in_the_ending": 1, "outer_planes_before_relaxing": "CsCl₃, Pt at 1.5 Å, CsCl₃ at 2.8 Å", "on_the_relaxed_bare_face": "each element's outermost atom lies at a depth of 0.0 Å for Cs, 0.1 Å for Cl and 1.4 Å for Pt", "note": "The lattice lengths are the unstrained crystal's, and the bare levels the strained film's.", "hse06_gap_eV": 3.15, "r2scan_rvv10_gap_without_spin_orbit_coupling_eV": 2.18, "spin_orbit_coupling_included": true, "bare_ionisation_energy_eV": 7.25, "bare_electron_affinity_eV": 4.09}, "fit": "1 cell of Cs₂PtCl₆(111) on 4 of PtS₂(0001), with [01-1] along [11-20], in 43.8 Å² and 96 atoms; the film is strained by −0.9% and −0.9% in the plane and +0.8% along its normal", "values": {"valence_offset_eV": -1.66, "conduction_offset_eV": 0.29, "work_of_separation_J_per_m2": 0.28, "shortest_distance_across_A": 3.62, "interface_dipole_eV": -0.4, "alignment": "straddling (type I), with the lower conduction edge in PtS₂ and the higher valence edge in PtS₂"}, "standard_errors": {}, "definitions": {"valence_offset_eV": "The film's valence edge less the substrate's.", "conduction_offset_eV": "The film's conduction edge less the substrate's.", "work_of_separation_J_per_m2": "The energy to part the interface into two relaxed slabs, with the film still strained.", "shortest_distance_across_A": "The shortest distance between an atom of the substrate and one of the film.", "interface_dipole_eV": "How far joining raises the film's levels against the substrate's, from where a common vacuum level puts them."}, "search": ["the learned potential PET-MAD, with D3's dispersion, relaxed 32 placings, and has a work of separation of 0.28 J/m² for this one", "PtS₂ ends, before relaxing and in one cell of its face, in S, Pt at 1.2 Å, S at 2.5 Å", "Cs₂PtCl₆ ends, before relaxing and in one cell of its face, in CsCl₃, Pt at 1.5 Å, CsCl₃ at 2.8 Å"], "other_endings": [], "bonding": "shortest distance across 3.62 Å (Cl–S, the film's atom first); contacts within 1.17 times their covalent radii and 0.7 Å of both atoms' shortest: Cs–S 6.8 per nm² at 3.66–3.67 Å", "structure": {"cell_A": [[7.112, 0.0, 0.0], [-3.556, 6.159, 0.0], [0.0, 0.0, 60.48]], "symbols": "S Pt S S Pt S S Pt S S Pt S S Pt S S Pt S S Pt S S Pt S S Pt S S Pt S S Pt S S Pt S S Pt S S Pt S S Pt S S Pt S S Pt S S Pt S S Pt S S Pt S Cs Cl Cl Cl Pt Cl Cl Cl Cs Cs Cl Cl Cl Pt Cl Cl Cl Cs Cs Cl Cl Cl Pt Cl Cl Cl Cs Cs Cl Cl Cl Pt Cl Cl Cl Cs", "substrate_atoms": 60, "positions_from_the_learned_potential_A": [[1.77, 1.02, 7.07], [3.55, 6.15, 8.3], [-0.0, 2.05, 9.52], [1.78, 1.03, 12.15], [0.0, 0.0, 13.37], [-0.0, 2.05, 14.6], [1.78, 1.03, 17.24], [0.0, 0.0, 18.47], [-0.0, 2.05, 19.69], [1.78, 1.03, 22.34], [0.0, 0.0, 23.56], [-0.0, 2.05, 24.79], [1.78, 1.03, 27.42], [0.0, 0.0, 28.63], [0.01, 2.05, 29.86], [-0.0, 4.1, 7.07], [5.33, 3.07, 8.3], [-1.78, 5.13, 9.52], [-0.0, 4.11, 12.15], [-1.78, 3.08, 13.37], [-1.78, 5.13, 14.6], [-0.0, 4.11, 17.24], [-1.78, 3.08, 18.47], [-1.78, 5.13, 19.69], [-0.0, 4.11, 22.34], [-1.78, 3.08, 23.56], [-1.78, 5.13, 24.79], [-0.0, 4.1, 27.43], [-1.78, 3.08, 28.65], [-1.78, 5.14, 29.86], [5.33, 1.02, 7.07], [-0.0, 6.15, 8.3], [3.55, 2.05, 9.52], [5.33, 1.03, 12.15], [3.56, 0.0, 13.37], [3.56, 2.05, 14.6], [5.33, 1.03, 17.24], [3.56, 0.0, 18.47], [3.56, 2.05, 19.69], [5.33, 1.03, 22.34], [3.56, 0.0, 23.56], [3.56, 2.05, 24.79], [5.34, 1.03, 27.43], [3.56, 0.0, 28.64], [3.55, 2.05, 29.86], [3.55, 4.1, 7.07], [1.77, 3.07, 8.3], [1.77, 5.13, 9.52], [3.56, 4.11, 12.15], [1.78, 3.08, 13.37], [1.78, 5.13, 14.6], [3.56, 4.11, 17.24], [1.78, 3.08, 18.47], [1.78, 5.13, 19.69], [3.56, 4.11, 22.34], [1.78, 3.08, 23.56], [1.78, 5.13, 24.79], [3.56, 4.1, 27.43], [1.78, 3.08, 28.64], [1.78, 5.14, 29.87], [1.78, 5.15, 53.41], [-1.77, 5.01, 53.33], [3.68, 2.14, 53.33], [-0.13, 2.14, 53.33], [-1.78, 3.1, 51.98], [5.34, 1.19, 50.62], [-0.13, 4.04, 50.62], [3.69, 4.05, 50.62], [1.78, 1.04, 50.46], [-1.78, 3.09, 47.53], [1.78, 2.95, 47.39], [0.13, 0.08, 47.4], [3.43, 0.08, 47.39], [1.78, 1.04, 46.04], [-1.77, 5.29, 44.69], [3.43, 1.99, 44.69], [0.13, 1.99, 44.69], [1.78, 5.14, 44.56], [1.78, 1.04, 41.62], [5.33, 0.89, 41.49], [0.13, 4.19, 41.49], [3.43, 4.19, 41.49], [1.78, 5.14, 40.14], [1.78, 3.24, 38.78], [3.43, 6.1, 38.78], [0.13, 6.1, 38.78], [-1.78, 3.09, 38.65], [1.78, 5.14, 35.73], [-1.78, 4.98, 35.56], [3.69, 2.14, 35.56], [-0.14, 2.14, 35.57], [-1.78, 3.09, 34.19], [5.33, 1.16, 32.84], [-0.11, 4.04, 32.84], [3.67, 4.04, 32.84], [1.78, 1.03, 32.9]], "relaxed_positions_A": [[1.77, 1.02, 7.07], [3.55, 6.15, 8.3], [-0.0, 2.05, 9.52], [1.78, 1.03, 12.15], [0.0, 0.0, 13.37], [0.0, 2.05, 14.6], [1.78, 1.03, 17.24], [0.0, 0.0, 18.47], [0.0, 2.05, 19.69], [1.78, 1.03, 22.34], [0.0, 0.0, 23.56], [0.0, 2.05, 24.79], [1.78, 1.03, 27.41], [0.0, 0.0, 28.63], [0.01, 2.05, 29.87], [-0.0, 4.1, 7.07], [5.33, 3.07, 8.3], [-1.78, 5.13, 9.52], [0.0, 4.11, 12.15], [-1.78, 3.08, 13.37], [-1.78, 5.13, 14.6], [0.0, 4.11, 17.24], [-1.78, 3.08, 18.47], [-1.78, 5.13, 19.69], [0.0, 4.11, 22.34], [-1.78, 3.08, 23.56], [-1.78, 5.13, 24.79], [-0.01, 4.1, 27.42], [-1.78, 3.08, 28.65], [-1.78, 5.14, 29.87], [5.33, 1.02, 7.07], [-0.0, 6.15, 8.3], [3.55, 2.05, 9.52], [5.33, 1.03, 12.15], [3.56, 0.0, 13.37], [3.56, 2.05, 14.6], [5.33, 1.03, 17.24], [3.56, 0.0, 18.47], [3.56, 2.05, 19.69], [5.33, 1.03, 22.34], [3.56, 0.0, 23.56], [3.56, 2.05, 24.79], [5.34, 1.04, 27.42], [3.56, 0.0, 28.63], [3.55, 2.05, 29.87], [3.55, 4.1, 7.07], [1.77, 3.07, 8.3], [1.77, 5.13, 9.52], [3.56, 4.11, 12.15], [1.78, 3.08, 13.37], [1.78, 5.13, 14.6], [3.56, 4.11, 17.24], [1.78, 3.08, 18.47], [1.78, 5.13, 19.69], [3.56, 4.11, 22.34], [1.78, 3.08, 23.56], [1.78, 5.13, 24.79], [3.56, 4.11, 27.42], [1.78, 3.08, 28.63], [1.78, 5.13, 29.88], [1.78, 5.15, 53.4], [-1.77, 5.0, 53.31], [3.68, 2.14, 53.32], [-0.13, 2.13, 53.32], [-1.78, 3.09, 51.97], [5.33, 1.19, 50.61], [-0.13, 4.04, 50.6], [3.69, 4.04, 50.6], [1.78, 1.04, 50.44], [-1.78, 3.09, 47.52], [1.78, 2.94, 47.38], [0.13, 0.08, 47.38], [3.43, 0.08, 47.38], [1.78, 1.04, 46.03], [-1.77, 5.29, 44.68], [3.43, 1.99, 44.68], [0.13, 1.99, 44.68], [1.78, 5.14, 44.54], [1.78, 1.03, 41.61], [5.33, 0.89, 41.47], [0.13, 4.19, 41.48], [3.43, 4.18, 41.47], [1.78, 5.14, 40.12], [1.78, 3.23, 38.77], [3.43, 6.09, 38.77], [0.13, 6.1, 38.77], [-1.78, 3.09, 38.64], [1.78, 5.14, 35.72], [-1.78, 4.99, 35.6], [3.69, 2.14, 35.6], [-0.13, 2.13, 35.6], [-1.78, 3.09, 34.23], [5.33, 1.17, 32.89], [-0.12, 4.04, 32.89], [3.68, 4.04, 32.89], [1.78, 1.03, 32.91]], "largest_force_eV_per_A": 0.022}, "run_times": ["structure search with the learned potential PET-MAD and D3 (96 atoms): 171 s on 16 vCPUs (AMD EPYC).", "r²SCAN+rVV10 potentials and edges of a bulk crystal in our DFT code, 2 runs (3 to 9 atoms): 4 to 8 s each on 16 vCPUs (AMD EPYC).", "HSE06 band edges of a bulk crystal in our DFT code, 2 runs (3 to 9 atoms): 6 to 10 s each on 16 vCPUs (AMD EPYC, Intel Xeon).", "r²SCAN+rVV10 relaxation of a slab in our DFT code, 3 runs (36 to 96 atoms): 27 to 400 s each on 16 vCPUs (AMD EPYC, Intel Xeon).", "r²SCAN+rVV10 single point of a slab in our DFT code, 3 runs (36 to 96 atoms): 22 to 177 s each on 16 vCPUs (AMD EPYC, Intel Xeon)."]}